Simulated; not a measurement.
{"formula": "RbY6C2Br12", "space_group": "P-1", "property": "effective masses", "method": {"name": "r²SCAN+rVV10 without spin–orbit coupling or phonons, as the bare bands' conductivity masses, averaged over each edge's carriers at 300 K", "program": "The DFT code and BoltzTraP2 26.3.1", "known_error": "We have no test on magnets or on bands as narrow as its holes', whose masses depend strongly on the functional, and whose real carriers often hop as small polarons."}, "notes": ["A carrier's mass is the harmonic mean over directions.", "The distance to the next band is the least at one k-point, among the states within 0.1 eV of the edge.", "The moments are held in their order, which a real crystal may have lost at 300 K. Another order, even of nearly the same energy, can halve or double a heavy mass.", "Values are capped at 50 mₑ. A heavier mass is only rough, and the interpolation's noise can make it far too light.", "The remaining notes are on the crystal's structure and ground state.", "r²SCAN+rVV10 can choose the wrong magnetic order, or give one to a crystal that really has none."], "caution": "The crystal's structure or ground state is in some doubt; see the notes after the results.", "structure": {"cell": {"a": 8.703, "b": 8.743, "c": 9.238, "alpha": 70.18, "beta": 71.4, "gamma": 72.24}, "sites": [["Rb", "1a", 0, 0, 0], ["Y", "2i", 0.2199, 0.5956, 0.4771], ["Y", "2i", 0.3773, 0.5215, 0.8245], ["Y", "2i", 0.4686, 0.218, 0.5953], ["C", "2i", 0.4724, 0.506, 0.5794], ["Br", "2i", 0.055, 0.6491, 0.7836], ["Br", "2i", 0.1327, 0.281, 0.572], ["Br", "2i", 0.2153, 0.9318, 0.3541], ["Br", "2i", 0.2815, 0.5903, 0.1398], ["Br", "2i", 0.3375, 0.1926, 0.9268], ["Br", "2i", 0.4258, 0.8637, 0.7101]], "relaxed_in": "r²SCAN+rVV10", "starting_structure": "a guess, made by putting other elements into another crystal's structure, and relaxing or resizing it with learned potentials"}, "values": {"electron_mass_mₑ": 2.8, "electron_masses_by_direction_mₑ": {"at 9° from a": 1.1, "at 18° from the normal to the ac plane": 6.1, "normal to the ab plane": "over 50"}, "electron_density_of_states_mass_mₑ": 4.3, "effective_density_of_conduction_states_at_300_K_per_cm3": 2.2e+20, "distance_to_the_next_conduction_band_of_its_spin_eV": 0.8, "hole_mass_mₑ": 7.3, "hole_masses_by_direction_mₑ": {"at 9° from [1−10]": 3.3, "at 8° from [110]": 9.6, "normal to the ab plane": "over 50"}, "hole_density_of_states_mass_mₑ": 8.1, "effective_density_of_valence_states_at_300_K_per_cm3": 5.7e+20, "distance_to_the_next_valence_band_of_its_spin_eV": 0.79}, "ground_state": {"method": "r²SCAN+rVV10", "program": "dft", "energy_above_hull_meV_per_atom": 0, "magnetic_order": "antiferromagnetic"}, "notes_on_the_results": {"notes": ["Electrons: 1.10 mₑ at 9° from a, 6.13 at 18° from the normal to the ac plane and 1400 normal to the ab plane, with a harmonic mean of 2.81. Their density-of-states mass, with all bands and valleys, is 4.26 mₑ. At the edge's own wavevector, the next band of its spin lies 0.98 eV higher. Among the states within 0.1 eV of the edge, that vertical distance falls to about 0.80 eV.", "Holes: 3.26 mₑ at 9° from [1−10], 9.62 at 8° from [110] and 890 normal to the ab plane, with a harmonic mean of 7.29. Their density-of-states mass, with all bands and valleys, is 8.07 mₑ. At the edge's own wavevector, the next band of its spin lies 0.89 eV lower. Among the states within 0.1 eV of the edge, that vertical distance falls to about 0.79 eV.", "The magnetic cell is twice as large as the crystal's primitive cell. That folds the bands, so the next band can be the same one, brought from another wavevector.", "The remaining notes are on the crystal's structure and ground state.", "Each spin is spread over several atoms or lies between them. The spin density's absolute value adds up to 1.12 μB per formula unit, and the moments within atomic spheres, without their signs, to 0.38. The state that counts as parallel spins has a net moment of 1.00 μB per formula unit.", "Where a spin is spread over several atoms, as here, the gap in r²SCAN+rVV10 was typically about half of HSE06's in our tests."]}, "run_times": {"this_property": ["r²SCAN+rVV10 single point with band energies, 6 runs (42 atoms, 40 k-points, spin-polarised): from 44 s (bands at 1 k-point) to 23 min (bands at 244 k-points) on 16 vCPUs (Intel Xeon), summing to 54 min.", "BoltzTraP2, band interpolation and Boltzmann transport (42 atoms, 4 bands, 440 irreducible k-points): 3 s on 16 vCPUs (AMD EPYC).", "Together these used 14 vCPU-hours."]}}